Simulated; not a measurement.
{"formula": "La4Pd12Cu", "space_group": "Im-3m", "property": "Bader charges", "method": {"name": "r²SCAN, with Bader's analysis of the density", "program": "our DFT code", "known_error": "In our tests on over 100 crystals, our DFT code's and VASP's mean charges of an element differed by 0.01 e in the median, and by about 0.3 e at most, in perchlorates, where our DFT code's match a calculation with all the electrons."}, "notes": ["Sites are numbered by element in the order of the structure's list, and are given only where an element's atoms differ by 0.05 e or more.", "A Bader charge is not an oxidation state: in a salt it's usually smaller, and in an alloy it also counts how the atoms share the space.", "Our own script averages the atoms' charges, and gives any maximum of the density on a bond between two like atoms of a non-metal or metalloid to those atoms.", "Electrons between the atoms, as in an electride, count as an atom's unless the density has a maximum there."], "structure": {"cell": {"a": 8.569}, "sites": [["La", "8c", 0.25, 0.25, 0.25], ["Pd", "12d", 0.25, 0, 0.5], ["Pd", "12e", 0.2887, 0, 0], ["Cu", "2a", 0, 0, 0]], "relaxed_in": "r²SCAN", "starting_structure": "a guess, made by putting other elements into another crystal's structure, and relaxing or resizing it with learned potentials"}, "values": {"mean_charges_e": {"La": 1.54, "Pd": -0.51, "Cu": -0.01}, "charges_of_unlike_sites_e": {"Pd1": -0.48, "Pd2": -0.55}, "mean_basin_volumes_Å3": {"La": 19.0, "Pd": 18.8, "Cu": 12.6}}, "ground_state": {"method": "r²SCAN", "program": "our DFT code", "energy_above_hull_meV_per_atom": 0, "magnetic_order": "none"}, "run_times": {"this_property": ["Our DFT code, r²SCAN single point with Bader charges (17 atoms, 7×7×7 k-mesh): 29 s on 4 vCPUs (AMD EPYC)."]}}